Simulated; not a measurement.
{"formula": "La5Sn3O", "space_group": "I4/mcm", "property": "orbital make-up of the electronic states", "method": {"name": "r²SCAN, with Löwdin's projections of the states", "program": "our DFT code", "known_error": "In our tests on 61 crystals, our DFT code and VASP agreed within 0.05 eV on a centre and 1 point on a share nine times in ten, but another choice of orbitals often changes a share by 10 to 60% of itself, and typically moves a centre by 0.1 eV, or by 0.3 for an early metal's d and 0.7 for a metal's p."}, "notes": ["Our DFT code projects the states on free atoms' orbitals, made orthogonal by Löwdin's method, and our own script averages over energy, so counts and shares are approximate.", "A shell's centre is the mean energy of the middle 80% of its filled states, over all its element's atoms, and its marks are the means around their 10% and 90% points. Its count includes its share of the bonds, so a formally empty shell has one too.", "What a shell has below the lowest energy that is counted, as in the 2s bands of N, O and F, is left out, so its count can be short.", "Energies are from the Fermi level, and states are counted down to −12 eV, or −17 for Sn 5s. A shell may have gaps between its marks, so its centre is a mean and needn't be a level. Weight in a distant band can pull a mark far out, and the centre too.", "Densities of states are of both spins, and are converged to about 5%, except beside narrow peaks and in dips. Those at the Fermi level are averaged over about 0.1 eV, so beside a steep edge they take in its tail.", "The rest of the states lies in shells that aren't named, such as most elements' outer s, or in no orbital, as between the atoms. Most metals' empty p shells aren't projected on, so their neighbours' counts and shares take in part of that weight.", "The d shell of La is wide enough to take in part of the neighbours' states, so its weight in the filled states and at the Fermi level can be too high.", "The f shell of La is empty in the free atom, so its count is mixed in from other states, and its weight in the filled states and at the Fermi level depends much on the projection.", "These states are calculated without spin–orbit coupling, which would split Sn 5p."], "caution": "The crystal's structure or ground state is in some doubt; see the notes after the results.", "structure": {"cell": {"a": 8.719, "c": 14.607}, "sites": [["La", "4c", 0, 0, 0], ["La", "16l", 0.1521, 0.6521, 0.1498], ["Sn", "4a", 0, 0, 0.25], ["Sn", "8h", 0.3571, 0.8571, 0], ["O", "4b", 0, 0.5, 0.25]], "relaxed_in": "r²SCAN", "starting_structure": "a guess, made by putting other elements into another crystal's structure, and relaxing or resizing it with learned potentials"}, "values": {"filled_shells": {"La 5d": {"electrons_per_atom": 1.9, "centre_eV": -2.09, "lower_mark_eV": -6.2, "upper_mark_eV": -0.4}, "La 4f": {"electrons_per_atom": 0.1, "centre_eV": -1.99, "lower_mark_eV": -5.5, "upper_mark_eV": -0.4}, "Sn 5s": {"electrons_per_atom": 1.4, "centre_eV": -7.03, "lower_mark_eV": -7.6, "upper_mark_eV": -6.0}, "Sn 5p": {"electrons_per_atom": 3.0, "centre_eV": -1.68, "lower_mark_eV": -2.6, "upper_mark_eV": -0.8}, "O 2p": {"electrons_per_atom": 4.6, "centre_eV": -5.32, "lower_mark_eV": -5.4, "upper_mark_eV": -5.0}}, "states_at_the_fermi_level_per_eV_per_atom": 0.47, "mean_states_per_eV_per_atom_in_ranges_from_the_fermi_level": {"−1.5 to 0 eV": 0.68, "−0.3 to 0 eV": 0.41, "0 to 0.3 eV": 0.86, "0 to 1.5 eV": 1.11}, "shares_at_the_fermi_level_percent": {"La 5d": 79, "Sn 5p": 7, "La 4f": 7, "O 2p": 1, "the rest": 6}, "states_at_the_fermi_level_per_eV_per_atom_of_its_element": {"La 5d": 0.67, "La 4f": 0.057, "Sn 5s": 0.005, "Sn 5p": 0.096, "O 2p": 0.04}}, "ground_state": {"method": "r²SCAN", "program": "our DFT code", "energy_above_hull_meV_per_atom": 0, "magnetic_order": "ferromagnetic"}, "notes_on_the_results": {"notes": ["Within 1.5 eV of the Fermi level the density of states, per eV and atom and averaged over about 0.1 eV, is highest (2.47) at the upper end of that range. Within 1.5 eV of the Fermi level it is lowest (0.26) at −0.35 eV.", "The remaining notes are on the crystal's structure and ground state.", "DFT often gives a metal weak moments that the real one lacks, so this one's may not be real."]}, "run_times": {"this_property": ["Our DFT code, r²SCAN single point with density of states (18 atoms, 5×5×5 k-mesh, 9×9×9 k-mesh for the density of states, spin-polarised): 2.3 min on 16 vCPUs (AMD EPYC)."]}}